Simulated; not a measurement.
{"material": "Fm-3m HfN(100) on I-43d Th₃P₄(100)", "family": "metals on semiconductors and insulators", "design": {"substrate": "Th3P4", "film": "HfN", "fit": 1}, "method": "One abrupt interface between two stoichiometric slabs in vacuum, at 0 K, with the film strained to the substrate. Indices are on the axes of each space group's standard setting. Each crystal was relaxed beforehand in r²SCAN+rVV10 in VASP. The learned potential PET-MAD ranked its faces and endings, and with D3 chose the arrangement, and but for magnetic metals and some other magnets set the film's thinning and inner displacements and each slab's far face, which DFT holds as they are. r²SCAN+rVV10 in our DFT code (PAW, 480 eV, dipole correction) relaxed up to 6 Å on each side of the interface, and the same atoms of each slab alone, for up to three pairs of endings. The values are those of the pair with the highest work of separation less the cost of its two cuts, which is the potential's less what the bare slabs gain in DFT. Band edges are those of the unstrained bulk crystals in HSE06, plus any spin–orbit shift from r²SCAN in VASP, lined up by the atoms' potentials in each slab's middle, and followed to the interface along any field there.", "check_against_measurements": {"summary": "The barriers were compared with published measurements on 249 pairs, whatever face was measured and with a pair's two barriers related by its measured gap, and were 0.45 eV off for electrons and 0.53 for holes (root mean square), with the largest misses on wide gaps. Their differences between two substrates under one metal beat predicting none, though for electrons only narrowly without the gaps of over 5 eV, but those between two metals on one substrate didn't: they were 0.44 eV off against 0.38, though 70% of those measured at 0.2 eV or more had the right sign. The works were compared with those of 62 pairs, mostly from liquid drops on ceramics or glass and then raised by 28% (the median by which the solid metals' calculated surface energies exceed their liquids' measured surface tensions), and were 0.76 J/m² too high on average, most of all on nitrides, SiC and diamond, and their differences were worse than predicting none (1.04 against 0.54 J/m²). The dipole is unchecked. Where two metals' barriers were calculated to differ by 0.65 eV or more, the measured difference was typically a third of that, so a ranking of metals is the calculation's, and may not hold in real contacts. The 25 electron barriers that were calculated at 0.6 eV or less, with 1.5 eV or more for holes, were 0.5 eV too low on average. About a fifth of the library was added after this comparison: most of its magnets, ordered alloys and semimetals, every crystal of over 24 atoms, and those with Pr, Nd or a noble gas. Eleven electron barriers with those metals, seven of them Cr's, were then 0.77 eV off, or 0.43 without Cr on BN, which was 2.2 eV too low. Three more were stopped unfinished.", "properties": {"electron barrier": {"bar": "missed, with an error in a change of substrate of 0.63 eV, against a bar of 0.40 and 1.31 for predicting no change", "least_change_taken_as_resolved": "0.65 eV"}, "hole barrier": {"bar": "missed, with an error in a change of substrate of 0.80 eV, against a bar of 0.40 and 1.71 for predicting no change", "least_change_taken_as_resolved": "0.8 eV"}}, "failed": {"a barrier's change between two metals on one substrate": "an error of 0.44 eV, against a bar of 0.40 and 0.38 for predicting no change", "work of separation": "an error in a change of 1.04 J/m², against a bar of 0.45 and 0.54 for predicting no change"}}, "known_limit": "Against measurements of liquid metals on crystals with a gap, this method's works of separation did worse than predicting no change. They are those of ideal, clean faces, and can be many times the measured ones, above all on diamond, SiC and nitrides.", "warnings": ["Nothing tests how far the two crystals would react in time, or whether this interface could be grown. Other faces, endings or oxygen contents can give very different values."], "caution": "Some of these results are doubtful; see the notes after them.", "substrate": {"formula": "Th3P4", "space_group": "I-43d", "lattice_lengths_A": [8.649, 8.649, 8.649], "face": "(100)", "cells_in_the_ending": 1, "outer_planes_before_relaxing": "Th, P₂ at 0.7 Å, Th at 1.1 Å, P₂ at 1.5 Å (the cut goes through a plane of Th₂, and leaves it partly filled, with Th)", "on_the_relaxed_bare_face": "each element's outermost atom lies at a depth of 0.0 Å for Th and 0.2 Å for P", "hse06_gap_eV": 0.55, "r2scan_rvv10_gap_without_spin_orbit_coupling_eV": 0.49, "spin_orbit_coupling_included": true, "bare_ionisation_energy_eV": 3.92, "bare_electron_affinity_eV": 3.38}, "film": {"formula": "HfN", "space_group": "Fm-3m", "lattice_lengths_A": [4.514, 4.514, 4.514], "face": "(100)", "cells_in_the_ending": 1, "outer_planes_before_relaxing": "HfN, HfN at 2.3 Å", "on_the_relaxed_bare_face": "each element's outermost atom lies at a depth of 0.0 Å for N and 0.2 Å for Hf", "note": "The lattice lengths are the unstrained crystal's, and the bare levels the strained film's.", "bare_work_function_eV": 2.7}, "fit": "8 cells of HfN(100) on 1 of Th₃P₄(100), with [010] along [001], in 74.8 Å² and 173 atoms; the film is strained by −4.2% and −4.2% in the plane and +1.4% along its normal", "values": {"electron_barrier_eV": -0.24, "hole_barrier_eV": 0.78, "work_of_separation_J_per_m2": 1.76, "shortest_distance_across_A": 2.58, "interface_dipole_eV": -0.44}, "standard_errors": {"electron_barrier_eV": 0.24, "hole_barrier_eV": 0.24, "interface_dipole_eV": 0.24}, "definitions": {"electron_barrier_eV": "The substrate's conduction edge less the Fermi level.", "hole_barrier_eV": "The Fermi level less the substrate's valence edge.", "work_of_separation_J_per_m2": "The energy to part the interface into two relaxed slabs, with the film still strained.", "shortest_distance_across_A": "The shortest distance between an atom of the substrate and one of the film.", "interface_dipole_eV": "How far joining raises the film's levels against the substrate's, from where a common vacuum level puts them.", "standard_errors": "Rough allowances for tied endings, a field in a slab, charge in r²SCAN's bands or a semimetal's gap on the k-mesh. They aren't statistical, and leave out the method's own error."}, "search": ["the learned potential PET-MAD, with D3's dispersion, relaxed 32 placings, and has a work of separation of 1.48 J/m² for this one", "Th₃P₄ ends, before relaxing and in one cell of its face, in Th, P₂ at 0.7 Å, Th at 1.1 Å, P₂ at 1.5 Å (the cut goes through a plane of Th₂, and leaves it partly filled, with Th)", "HfN ends, before relaxing and in one cell of its face, in HfN, HfN at 2.3 Å"], "other_endings": [], "bonding": "shortest distance across 2.58 Å (Hf–P, the film's atom first); contacts within 1.17 times their covalent radii and 0.7 Å of both atoms' shortest: Hf–P 9.4 per nm² at 2.58–3.09 Å, N–Th 2.7 per nm² at 2.60–3.22 Å, Hf–Th 2.7 per nm² at 3.13–3.43 Å", "structure": {"cell_A": [[8.649, 0.0, 0.0], [0.0, 8.649, 0.0], [0.0, 0.0, 50.4]], "symbols": "Th P P Th P P Th Th P P Th P P Th Th P P Th P P Th Th P P Th P P Th Th P P Th P P Th Th P P Th P P Th Th P P Th P P Th Th P P Th P P Th Th P P Th P P Th Th P P Th P P Th Th P P Th P P Th Hf N Hf N Hf N Hf N Hf N Hf N Hf N Hf N Hf N Hf N Hf N Hf N Hf N Hf N Hf N Hf N Hf N Hf N Hf N Hf N Hf N Hf N Hf N Hf N Hf N Hf N Hf N Hf N Hf N Hf N Hf N Hf N Hf N Hf N Hf N Hf N Hf N Hf N Hf N Hf N Hf N Hf N Hf N Hf N Hf N Hf N Hf N Hf N", "substrate_atoms": 77, "positions_from_the_learned_potential_A": [[4.01, 1.07, 6.76], [1.47, 1.74, 7.12], [3.3, 7.07, 6.93], [2.15, 4.5, 7.73], [8.04, 4.97, 8.0], [4.91, 3.61, 7.84], [7.56, 2.2, 8.63], [5.56, 6.39, 8.59], [7.95, 8.01, 9.25], [4.98, 0.6, 9.3], [2.08, 8.62, 9.64], [1.49, 2.85, 10.14], [2.86, 5.87, 10.12], [8.64, 5.42, 10.79], [4.31, 3.22, 10.77], [5.81, 5.82, 11.41], [7.16, 2.82, 11.4], [6.49, 8.65, 11.82], [3.65, 0.68, 12.24], [0.68, 7.97, 12.24], [3.24, 6.49, 12.92], [1.08, 2.16, 12.92], [3.65, 3.65, 13.6], [0.68, 5.0, 13.6], [6.49, 4.32, 14.0], [5.81, 7.17, 14.4], [7.17, 1.48, 14.4], [4.32, 1.08, 15.08], [0.0, 7.57, 15.08], [1.48, 1.48, 15.76], [2.84, 7.17, 15.76], [2.16, 4.32, 16.16], [7.97, 5.0, 16.57], [5.0, 3.65, 16.57], [7.57, 2.16, 17.24], [5.41, 6.49, 17.24], [7.97, 7.97, 17.92], [5.0, 0.68, 17.92], [2.16, 0.0, 18.33], [1.48, 2.84, 18.73], [2.84, 5.81, 18.73], [0.0, 5.41, 19.41], [4.32, 3.24, 19.41], [5.81, 5.81, 20.09], [7.17, 2.84, 20.09], [6.49, 0.0, 20.49], [3.65, 0.68, 20.89], [0.68, 7.97, 20.89], [3.24, 6.49, 21.57], [1.08, 2.16, 21.57], [3.65, 3.65, 22.25], [0.68, 5.0, 22.25], [6.49, 4.32, 22.65], [5.81, 7.17, 23.05], [7.17, 1.48, 23.05], [4.32, 1.08, 23.73], [0.0, 7.57, 23.73], [1.48, 1.48, 24.41], [2.84, 7.17, 24.41], [2.17, 4.38, 24.72], [7.98, 4.98, 25.28], [5.0, 3.67, 25.21], [7.53, 2.14, 25.88], [5.44, 6.44, 25.91], [8.01, 7.91, 26.56], [4.94, 0.68, 26.49], [2.22, 8.5, 26.98], [1.55, 2.85, 27.02], [2.92, 5.82, 27.49], [0.09, 5.29, 28.09], [4.28, 3.33, 27.97], [5.93, 5.66, 29.17], [6.87, 2.76, 29.18], [6.32, 8.59, 28.83], [3.65, 0.99, 29.61], [0.46, 7.83, 29.53], [0.86, 1.95, 29.43], [4.98, 6.42, 43.39], [4.98, 8.58, 43.64], [4.98, 8.58, 41.2], [4.98, 6.42, 41.21], [4.98, 6.42, 38.92], [4.98, 8.58, 38.92], [4.98, 8.58, 36.59], [4.98, 6.41, 36.65], [5.0, 6.41, 34.33], [4.97, 8.58, 34.22], [4.91, 8.6, 31.95], [5.0, 6.41, 32.1], [0.66, 6.42, 43.39], [0.66, 8.58, 43.64], [0.65, 8.58, 41.2], [0.65, 6.42, 41.21], [0.65, 6.42, 38.92], [0.65, 8.58, 38.92], [0.65, 8.58, 36.6], [0.65, 6.41, 36.68], [0.62, 6.4, 34.39], [0.63, 8.57, 34.3], [0.62, 8.52, 32.04], [0.62, 6.38, 32.17], [2.82, 4.26, 43.39], [2.82, 6.42, 43.64], [2.82, 6.42, 41.2], [2.82, 4.25, 41.21], [2.82, 4.25, 38.92], [2.82, 6.42, 38.92], [2.82, 6.41, 36.59], [2.82, 4.25, 36.65], [2.84, 4.24, 34.34], [2.82, 6.4, 34.27], [2.81, 6.4, 32.12], [2.89, 4.27, 32.03], [4.98, 2.09, 43.39], [4.98, 4.26, 43.64], [4.98, 4.25, 41.2], [4.98, 2.09, 41.21], [4.98, 2.09, 38.92], [4.98, 4.25, 38.92], [4.98, 4.25, 36.62], [4.98, 2.09, 36.67], [4.99, 2.11, 34.35], [4.99, 4.27, 34.31], [5.03, 4.31, 31.5], [5.01, 2.18, 32.15], [7.14, 4.26, 43.39], [7.14, 6.42, 43.64], [7.14, 6.42, 41.2], [7.14, 4.25, 41.21], [7.14, 4.25, 38.92], [7.14, 6.42, 38.92], [7.14, 6.42, 36.63], [7.14, 4.25, 36.65], [7.13, 4.27, 34.31], [7.13, 6.42, 34.33], [7.16, 6.41, 31.42], [7.12, 4.32, 32.11], [0.66, 2.09, 43.39], [0.66, 4.26, 43.64], [0.65, 4.25, 41.2], [0.65, 2.09, 41.21], [0.65, 2.09, 38.92], [0.65, 4.25, 38.92], [0.65, 4.25, 36.58], [0.65, 2.09, 36.64], [0.65, 2.08, 34.31], [0.65, 4.24, 34.24], [0.67, 4.27, 32.01], [0.66, 2.07, 32.0], [2.82, 8.58, 43.39], [2.82, 2.09, 43.64], [2.82, 2.09, 41.2], [2.82, 8.58, 41.21], [2.82, 8.58, 38.92], [2.82, 2.09, 38.92], [2.81, 2.09, 36.59], [2.81, 8.58, 36.7], [2.81, 8.58, 34.41], [2.82, 2.09, 34.26], [2.88, 2.09, 31.98], [2.78, 8.53, 32.23], [7.14, 8.58, 43.39], [7.14, 2.09, 43.64], [7.14, 2.09, 41.2], [7.14, 8.58, 41.21], [7.14, 8.58, 38.92], [7.14, 2.09, 38.92], [7.14, 2.09, 36.58], [7.14, 8.58, 36.64], [7.12, 8.57, 34.33], [7.14, 2.1, 34.22], [7.11, 2.13, 31.88], [7.08, 8.55, 32.04]], "relaxed_positions_A": [[4.01, 1.07, 6.76], [1.47, 1.74, 7.12], [3.3, 7.07, 6.93], [2.15, 4.5, 7.73], [8.04, 4.97, 8.0], [4.91, 3.61, 7.84], [7.56, 2.2, 8.63], [5.56, 6.39, 8.59], [7.95, 8.01, 9.25], [4.98, 0.6, 9.3], [2.08, 8.62, 9.64], [1.49, 2.85, 10.14], [2.86, 5.87, 10.12], [8.64, 5.42, 10.79], [4.31, 3.22, 10.77], [5.81, 5.82, 11.41], [7.16, 2.82, 11.4], [6.49, 8.65, 11.82], [3.65, 0.68, 12.24], [0.68, 7.97, 12.24], [3.24, 6.49, 12.92], [1.08, 2.16, 12.92], [3.65, 3.65, 13.6], [0.68, 5.0, 13.6], [6.49, 4.32, 14.0], [5.81, 7.17, 14.4], [7.17, 1.48, 14.4], [4.32, 1.08, 15.08], [0.0, 7.57, 15.08], [1.48, 1.48, 15.76], [2.84, 7.17, 15.76], [2.16, 4.32, 16.16], [7.97, 5.0, 16.57], [5.0, 3.65, 16.57], [7.57, 2.16, 17.24], [5.41, 6.49, 17.24], [7.97, 7.97, 17.92], [5.0, 0.68, 17.92], [2.16, 0.0, 18.33], [1.48, 2.84, 18.73], [2.84, 5.81, 18.73], [0.0, 5.41, 19.41], [4.32, 3.24, 19.41], [5.81, 5.81, 20.09], [7.17, 2.84, 20.09], [6.49, 0.0, 20.49], [3.65, 0.68, 20.89], [0.68, 7.97, 20.89], [3.24, 6.49, 21.57], [1.08, 2.16, 21.57], [3.65, 3.65, 22.25], [0.68, 5.0, 22.25], [6.49, 4.32, 22.65], [5.81, 7.17, 23.05], [7.17, 1.48, 23.05], [4.32, 1.08, 23.73], [0.0, 7.57, 23.73], [1.48, 1.48, 24.41], [2.84, 7.17, 24.41], [2.18, 4.36, 24.72], [7.97, 4.98, 25.25], [5.02, 3.63, 25.22], [7.55, 2.15, 25.91], [5.42, 6.45, 25.89], [7.98, 7.88, 26.54], [4.98, 0.67, 26.52], [2.21, 8.51, 26.99], [1.57, 2.88, 27.05], [2.9, 5.79, 27.37], [0.09, 5.32, 28.09], [4.3, 3.33, 28.04], [5.91, 5.72, 29.25], [6.97, 2.79, 29.08], [6.42, 8.63, 28.9], [3.72, 0.93, 29.63], [0.51, 7.79, 29.58], [0.93, 2.0, 29.5], [4.97, 6.43, 43.48], [4.97, 8.59, 43.74], [4.97, 8.59, 41.3], [4.97, 6.43, 41.3], [4.96, 6.43, 39.01], [4.96, 8.59, 39.01], [4.96, 8.6, 36.61], [4.97, 6.43, 36.79], [4.99, 6.42, 34.39], [4.95, 8.6, 34.23], [4.91, 8.6, 31.98], [4.97, 6.41, 32.15], [0.64, 6.43, 43.48], [0.64, 8.59, 43.74], [0.64, 8.59, 41.3], [0.64, 6.43, 41.3], [0.64, 6.43, 39.01], [0.64, 8.59, 39.01], [0.64, 8.59, 36.65], [0.63, 6.43, 36.81], [0.61, 6.41, 34.43], [0.63, 8.59, 34.34], [0.61, 8.56, 32.04], [0.6, 6.39, 32.24], [2.81, 4.27, 43.48], [2.81, 6.43, 43.74], [2.8, 6.43, 41.3], [2.8, 4.27, 41.3], [2.8, 4.27, 39.01], [2.8, 6.43, 39.01], [2.8, 6.43, 36.61], [2.8, 4.26, 36.78], [2.82, 4.27, 34.41], [2.8, 6.42, 34.24], [2.78, 6.43, 32.09], [2.86, 4.3, 32.15], [4.97, 2.11, 43.48], [4.97, 4.27, 43.74], [4.97, 4.27, 41.3], [4.97, 2.11, 41.3], [4.96, 2.11, 39.01], [4.96, 4.27, 39.01], [4.96, 4.27, 36.68], [4.97, 2.11, 36.79], [4.98, 2.13, 34.39], [4.96, 4.28, 34.36], [5.0, 4.32, 31.56], [4.99, 2.19, 32.2], [7.13, 4.27, 43.48], [7.13, 6.43, 43.74], [7.13, 6.43, 41.3], [7.13, 4.27, 41.3], [7.13, 4.27, 39.01], [7.13, 6.43, 39.01], [7.12, 6.43, 36.68], [7.12, 4.27, 36.77], [7.11, 4.28, 34.37], [7.12, 6.44, 34.35], [7.15, 6.41, 31.49], [7.1, 4.32, 32.15], [0.64, 2.11, 43.48], [0.64, 4.27, 43.74], [0.64, 4.27, 41.3], [0.64, 2.11, 41.3], [0.64, 2.11, 39.01], [0.64, 4.27, 39.01], [0.64, 4.27, 36.62], [0.64, 2.1, 36.75], [0.62, 2.11, 34.32], [0.64, 4.26, 34.25], [0.66, 4.27, 31.98], [0.65, 2.09, 32.09], [2.81, 8.59, 43.48], [2.81, 2.11, 43.74], [2.8, 2.1, 41.3], [2.8, 8.59, 41.3], [2.8, 8.59, 39.01], [2.8, 2.11, 39.01], [2.81, 2.11, 36.66], [2.8, 8.6, 36.8], [2.8, 8.59, 34.44], [2.8, 2.11, 34.31], [2.86, 2.09, 31.96], [2.77, 8.56, 32.28], [7.13, 8.59, 43.48], [7.13, 2.11, 43.74], [7.13, 2.1, 41.3], [7.13, 8.59, 41.3], [7.13, 8.59, 39.01], [7.13, 2.11, 39.01], [7.12, 2.1, 36.62], [7.13, 8.59, 36.76], [7.1, 8.59, 34.39], [7.13, 2.11, 34.24], [7.11, 2.15, 31.83], [7.06, 8.58, 32.04]], "largest_force_eV_per_A": 0.045}, "notes_on_the_results": {"warnings": ["Th₃P₄'s bare levels, and so the dipole, are those of its partly filled plane, and may be far from a real surface's. So may the line-up, where the crystals hardly bond.", "The Fermi level has reached r²SCAN's own conduction band, whose carriers hold it back, so the barriers are less sure. The edges are read just behind the relaxed atoms.", "A negative barrier's size isn't reliable, since the edges were corrected after the charge had settled, and the k-mesh misses the band's extremum. It means that there is little or no barrier, and that the other is about the gap."]}, "run_times": ["structure search with the learned potential PET-MAD and D3 (173 atoms): 358 s on 16 vCPUs (AMD EPYC).", "r²SCAN+rVV10 potentials and edges of a bulk crystal in our DFT code (14 atoms): 12 s on 16 vCPUs (AMD EPYC).", "HSE06 band edges of a bulk crystal in our DFT code (14 atoms): 38 s on 16 vCPUs (AMD EPYC).", "r²SCAN+rVV10 relaxation of a slab in our DFT code, 2 runs (77 to 173 atoms): 77 to 815 s each on 16 vCPUs (AMD EPYC, Intel Xeon).", "r²SCAN+rVV10 single point of a slab in our DFT code, 2 runs (77 to 173 atoms): 82 to 1,194 s each on 16 vCPUs (AMD EPYC, Intel Xeon).", "r²SCAN+rVV10 relaxation of a slab in our DFT code (96 atoms): 1,075 s on 16 vCPUs (Intel Xeon).", "r²SCAN+rVV10 single point of a slab in our DFT code (96 atoms): 1,029 s on 16 vCPUs (Intel Xeon)."]}